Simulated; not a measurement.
{"subject": "Diffusion of N as an interstitial along the (211) twin boundary of WSi2 (C11b)", "series": ["Interstitials diffusing along the (211) twin boundary of WSi2 (C11b), in which the moving element changes", "Diffusion of N as an interstitial along grain boundaries of WSi2 (C11b), in which the boundary changes"], "method": "Plane-wave PAW r²SCAN, at a cutoff of 510 eV, with no spin–orbit coupling, zero-point energy, tunnelling or entropy. The periodic cell has 162 sites and one defect, 8.4 Å from its images. Its size is fixed, as are the atoms at its second boundary, 12.9 Å away. The perfect crystal's cell has 81 sites, and meshes that are about as dense. The perfect crystal's lowest form was also relaxed in r²SCAN in a cell of 432 sites. That changes its lowest energy by -0.07 eV in r²SCAN, -0.06 eV in PBEsol and -0.06 eV in RPBE, and the segregation energies count from there. The perfect crystal's barriers are still the smaller cell's. A learned potential proposed the defect's forms and the hops between them, some of several atoms at once, within about 4.5 Å of the boundary. An optimiser of ours then relaxed on r²SCAN's forces the forms that might be lowest, and the forms and saddles of the lowest routes, aiming at 0.03 eV/Å, on 4 k-points and with a Gaussian smearing of 0.25 eV. Those runs had no spin. Hops in which atoms pass from site to site in a ring round the cell, or that take an antisite about half its width from the rest of the defect, were left out. Each relaxed hop was traced from end to end, in steps that move no atom by more than about 1 Å, so a short one may have no points but its ends and its top. No frequencies were calculated. Each energy is a single point on 27 k-points, with a search for lower electronic states, extrapolated from a smearing of 0.15 eV. There the program solves a few k-points and interpolates to the rest, and the search's trials take a coarser mesh. The other methods are such single points on r²SCAN's deciding structures, on 27 k-points, scaled to their own volume of WSi2: PBEsol (480 eV, lengths × 0.9988) and RPBE (480 eV, lengths × 1.011). Lengths, charges and moments are r²SCAN's. A route is a chain of hops that carries N on without end, at least partly along the named direction, and its migration barrier is its highest point over that defect's lowest form. Each migration barrier counts from the lowest state in its own cell, so where the boundary binds the mover it can have a higher one than the crystal and still carry more.", "known_errors": "In random cases without a gap, a second search, twice as hard and on another potential, changed the easiest direction's value by 0.03 eV on average (2% of the mean value), and by over 0.1 eV in 4 of 32, and the other direction's by 0.02 eV on average (1% of the mean value), and by over 0.1 eV in 3 of 32. In tests, mostly of metals' grain boundaries, a new search in a cell of about twice the area changed the easiest direction's value by 0.15 eV on average (8% of the mean value), and by over 0.1 eV in 7 of 12, and the other direction's by 0.13 eV on average (6% of the mean value), and by over 0.1 eV in 3 of 11. One ordered boundary or interface at 0 K isn't a real one, which is more disordered and has many routes. In MoSi2 and WSi2 a defect's energy can converge slowly with the cell's size. So a weak binding's sign may differ at a lower coverage. ", "lab_check": "Too few measurements could be compared to pass or fail our migration barriers in conducting compounds. The mean error of r²SCAN was 1.56 eV for 3 loosely measured activation energies of guests in films of TiN (205% of their size, with all of ours too high). Such measurements disagree widely, and a film may have open gaps between its grains.", "clean_boundary": {"method": "r²SCAN", "crystal": "C11b", "disorientation_deg": 42.16, "energy_J_m2": 1.596, "excess_volume_A": 0.22, "work_of_separation_J_m2": 3.33, "roomiest_hole_radius_A": 2.23, "roomiest_hole_radius_in_the_bulk_A": 1.74, "repeat_in_coincidence_cells": 1, "found_by": "A search of 1,173 trials on interatomic potentials, ranked by the learned PET-MAD, varied the grains' slide, the boundary's number of atoms and its repeat, at the crystal's composition. r²SCAN relaxed the lowest candidates, and this is the lowest of those that ended soundly, or the simplest that ties with it."}, "in_the_perfect_crystal": [{"defect": "N as an interstitial", "searched": {"PET-MAD": {"starts": 34, "forms": 4, "paths": 74}, "r²SCAN": {"forms": 3, "paths": 3}}, "forms": [{"form": "A", "N": {"neighbours_A": {"Si": [1.76, 1.76], "W": [2.04, 2.04]}, "next_atom_beyond_those_A": 2.51, "Voronoi_volume_A3": 8.5, "Bader_charge_e": -2.2}, "over_the_lowest_form_eV": {"r²SCAN": 0.0}}, {"form": "B", "N": {"neighbours_A": {"Si": [1.72, 1.72], "W": [1.98]}, "next_atom_beyond_those_A": 2.37, "Voronoi_volume_A3": 9.6, "Bader_charge_e": -2.15}, "over_the_lowest_form_eV": {"r²SCAN": 0.58}}, {"form": "C", "N": {"neighbours_A": {"Si": [1.73, 1.73], "W": [2.02, 2.03]}, "next_atom_beyond_those_A": 2.78, "Voronoi_volume_A3": 9.3, "Bader_charge_e": -2.15}, "over_the_lowest_form_eV": {"r²SCAN": 0.6}}], "main_hops": [{"hop": 1, "between_forms": ["B", "C"], "atoms_that_move_A": [["N", 0.56]], "N_at_the_top": {"neighbours_A": {"Si": [1.72, 1.72], "W": [1.98, 2.17]}, "next_atom_beyond_those_A": 2.71, "Voronoi_volume_A3": 9.6, "Bader_charge_e": -2.14}, "top_over_its_two_ends_eV": {"r²SCAN": [0.06, 0.04]}, "top_over_the_lowest_form_eV": {"r²SCAN": 0.64}}, {"hop": 2, "between_forms": ["B", "B"], "atoms_that_move_A": [["N", 0.85]], "N_at_the_top": {"neighbours_A": {"Si": [1.72, 1.72], "W": [1.98, 2.18]}, "next_atom_beyond_those_A": 2.69, "Voronoi_volume_A3": 9.6, "Bader_charge_e": -2.14}, "top_over_its_two_ends_eV": {"r²SCAN": [0.06, 0.06]}, "top_over_the_lowest_form_eV": {"r²SCAN": 0.64}}, {"hop": 3, "between_forms": ["C", "A"], "atoms_that_move_A": [["N", 1.19]], "N_at_the_top": {"neighbours_A": {"Si": [1.74, 1.96], "W": [1.97, 1.97]}, "next_atom_beyond_those_A": 2.37, "Voronoi_volume_A3": 8.9, "Bader_charge_e": -2.04}, "top_over_its_two_ends_eV": {"r²SCAN": [0.28, 0.89]}, "top_over_the_lowest_form_eV": {"r²SCAN": 0.89}}], "lowest_route_in_any_direction": {"hops_in_a_repeat": 5, "repeat_A": 3.21, "highest_hop": 3, "migration_barrier_eV": {"r²SCAN": 0.89, "PBEsol": 0.86, "RPBE": 0.81}}}], "at_the_boundary": [{"defect": "N as an interstitial", "searched": {"PET-MAD": {"starts": 108, "forms": 38, "paths": 164}, "r²SCAN": {"forms": 7, "paths": 12, "further_tops_looked_at": 2}}, "forms": [{"form": "A", "N": {"height_A": 0.0, "neighbours_A": {"Si": [1.75, 1.75, 1.8], "W": [2.03]}, "next_atom_beyond_those_A": 2.91, "Voronoi_volume_A3": 9.3, "Bader_charge_e": -2.36}, "over_the_lowest_form_eV": {"r²SCAN": 0.0}}, {"form": "B", "N": {"height_A": 0.03, "neighbours_A": {"Si": [1.81, 1.89, 1.98], "W": [2.1, 2.13]}, "next_atom_beyond_those_A": 2.77, "Voronoi_volume_A3": 9.7, "Bader_charge_e": -2.24}, "atoms_between_sites": ["N", "Si"], "over_the_lowest_form_eV": {"r²SCAN": 0.17}}, {"form": "C", "N": {"height_A": 0.2, "neighbours_A": {"Si": [1.75, 1.85, 2.31], "W": [2.01, 2.18]}, "next_atom_beyond_those_A": 3.06, "Voronoi_volume_A3": 10.6, "Bader_charge_e": -2.07}, "atoms_between_sites": ["N", "Si"], "over_the_lowest_form_eV": {"r²SCAN": 0.37}}, {"form": "D", "N": {"height_A": 0.0, "neighbours_A": {"Si": [1.73, 1.74, 1.83], "W": [2.04]}, "next_atom_beyond_those_A": 2.83, "Voronoi_volume_A3": 9.4, "Bader_charge_e": -2.36}, "over_the_lowest_form_eV": {"r²SCAN": 0.51}}], "main_hops": [{"hop": 1, "between_forms": ["B", "C"], "atoms_that_move_A": [["N", 1.49]], "N_at_the_top": {"height_A": 0.08, "neighbours_A": {"Si": [1.69], "W": [1.94, 2.05]}, "next_atom_beyond_those_A": 2.36, "Voronoi_volume_A3": 10.7, "Bader_charge_e": -1.77}, "top_over_its_two_ends_eV": {"r²SCAN": [0.57, 0.37]}, "top_over_the_lowest_form_eV": {"r²SCAN": 0.74}}, {"hop": 2, "between_forms": ["D", "A"], "atoms_that_move_A": [["N", 1.18]], "N_at_the_top": {"height_A": 0.0, "neighbours_A": {"Si": [1.68, 1.68]}, "next_atom_beyond_those_A": 2.02, "Voronoi_volume_A3": 9.4, "Bader_charge_e": -2.28}, "top_over_its_two_ends_eV": {"r²SCAN": [0.42, 0.93]}, "top_over_the_lowest_form_eV": {"r²SCAN": 0.93}}, {"hop": 3, "between_forms": ["A", "C"], "atoms_that_move_A": [["N", 1.36], ["Si", 0.88]], "N_at_the_top": {"height_A": 0.0, "neighbours_A": {"Si": [1.79, 1.83, 1.85]}, "next_atom_beyond_those_A": 2.43, "Voronoi_volume_A3": 10.6, "Bader_charge_e": -2.29, "moment_muB": 0.04}, "top_over_its_two_ends_eV": {"r²SCAN": [1.17, 0.8]}, "top_over_the_lowest_form_eV": {"r²SCAN": 1.17}}, {"hop": 4, "between_forms": ["D", "B"], "atoms_that_move_A": [["N", 1.29], ["Si", 0.87]], "N_at_the_top": {"height_A": 0.08, "neighbours_A": {"Si": [1.74, 1.78, 1.82]}, "next_atom_beyond_those_A": 2.39, "Voronoi_volume_A3": 10.0, "Bader_charge_e": -2.31}, "top_over_its_two_ends_eV": {"r²SCAN": [0.7, 1.04]}, "top_over_the_lowest_form_eV": {"r²SCAN": 1.21}}], "lowest_route_along_[1-20]": {"hops_in_a_repeat": 4, "repeat_A": {"[1-20]": 2.15, "[21-5]": 3.97}, "highest_hop": 4, "migration_barrier_eV": {"r²SCAN": 1.21, "PBEsol": 1.11, "RPBE": 1.13}}, "lowest_route_along_[21-5]": {"hops_in_a_repeat": 4, "repeat_A": {"[1-20]": 2.15, "[21-5]": 3.97}, "highest_hop": 4, "migration_barrier_eV": {"r²SCAN": 1.21, "PBEsol": 1.11, "RPBE": 1.13}}}], "result": {"in the perfect crystal": {"migration_barrier_eV": {"r²SCAN": 0.89, "PBEsol": 0.86, "RPBE": 0.81}}, "along [1-20]": {"migration_barrier_eV": {"r²SCAN": 1.21, "PBEsol": 1.11, "RPBE": 1.13}}, "along [21-5]": {"migration_barrier_eV": {"r²SCAN": 1.21, "PBEsol": 1.11, "RPBE": 1.13}}, "segregation_energy_eV_negative_if_bound": {"r²SCAN": -2.25, "PBEsol": -1.78, "RPBE": -1.82}, "easiest_top_over_the_lowest_state_in_the_perfect_crystal_eV": {"r²SCAN": -1.04, "PBEsol": -0.67, "RPBE": -0.69}, "easiest_direction_less_the_perfect_crystal_eV": {"r²SCAN": 0.32, "PBEsol": 0.25, "RPBE": 0.32}, "agreement": "The methods agree on the sign. In r²SCAN, PBEsol and RPBE the migration barrier is higher along the boundary. They span 0.07 eV, or 22% of the largest.", "with_the_segregation_energy_counted": {"about": "That difference plus the segregation energy is the change in the activation energy of the flux that this defect carries, while it's dilute and in equilibrium with the perfect crystal. A strongly bound one soon fills its sites, and then gains less. Another defect may carry more.", "easiest_direction_less_the_perfect_crystal_eV": {"r²SCAN": -1.92, "PBEsol": -1.53, "RPBE": -1.5}, "agreement": "The methods agree on the sign. In r²SCAN, PBEsol and RPBE that flux has a lower activation energy along the boundary. They span 0.42 eV, or 22% of the largest."}, "log10_rates": {"about": "The common logarithm of (kT/h) exp(−E/kT), per second, with that migration barrier as E. The prefactor is assumed, and entropies and correlation are left out, so it may be off by a few powers of ten. It's for a defect that is already there.", "at_100_C": {"easiest direction": {"r²SCAN": -3.5, "PBEsol": -2.1, "RPBE": -2.4, "spread": 1.4}, "perfect crystal": {"r²SCAN": 0.9, "PBEsol": 1.3, "RPBE": 2.0, "spread": 1.1}}, "at_400_C": {"easiest direction": {"r²SCAN": 4.1, "PBEsol": 4.8, "RPBE": 4.7, "spread": 0.7}, "perfect crystal": {"r²SCAN": 6.5, "PBEsol": 6.7, "RPBE": 7.1, "spread": 0.6}}}}, "structures": {"of": "N as an interstitial, at the boundary, relaxed in r²SCAN", "cell_A": [[9.3358, 3.9674, 0.0], [-2.8725, 7.9348, 0.0], [0.0, 0.0, 25.8618]], "boundary_at_z_A": 12.93, "symbols": "Si Si W Si W Si Si W Si Si Si W Si W Si Si W Si Si Si W Si W Si Si W Si Si W Si Si W Si Si W Si Si W Si Si W Si Si W Si Si W Si Si Si W Si W Si Si W Si Si W Si Si W Si Si W Si Si W Si Si W Si Si W Si Si W Si Si W Si Si W Si Si W Si Si W Si Si W Si Si Si W Si W Si Si W Si Si W Si Si W Si Si W Si Si W Si Si W Si Si W Si Si W Si Si W Si Si W Si Si W Si Si W Si Si W Si Si Si W Si W Si Si W Si Si W Si Si W Si Si W Si Si W Si Si W Si N", "lowest_form_A": [[1.05, 0.14, 0.0], [3.85, -2.56, 0.0], [5.83, -1.08, 0.0], [2.86, 1.69, 1.21], [2.89, -0.89, 1.57], [5.04, 0.48, 1.99], [5.04, 0.48, 23.87], [2.89, -0.89, 24.29], [2.86, 1.69, 24.65], [3.21, 4.11, 0.0], [6.0, 1.41, 0.0], [7.98, 2.88, 0.0], [5.01, 5.66, 1.21], [5.04, 3.08, 1.57], [7.2, 4.45, 1.99], [7.2, 4.45, 23.87], [5.04, 3.08, 24.29], [5.01, 5.66, 24.65], [5.36, 8.08, 0.0], [8.16, 5.38, 0.0], [10.14, 6.85, 0.0], [7.16, 9.62, 1.21], [7.2, 7.05, 1.57], [9.35, 8.41, 1.99], [9.35, 8.41, 23.87], [7.2, 7.05, 24.29], [7.16, 9.62, 24.65], [5.06, -2.06, 2.44], [2.14, 3.31, 2.95], [2.13, 0.74, 3.42], [4.32, 2.17, 3.85], [4.31, -0.4, 4.33], [4.3, -2.95, 4.83], [1.44, 2.44, 5.26], [1.44, -0.13, 5.75], [3.58, 1.27, 6.22], [3.59, -1.27, 6.68], [5.74, 0.13, 7.14], [5.74, -2.44, 7.64], [2.88, 2.95, 8.07], [2.87, 0.39, 8.56], [2.86, -2.18, 9.04], [5.06, -0.74, 9.47], [5.03, -3.32, 9.93], [2.11, 2.07, 10.43], [2.1, -0.46, 10.93], [4.23, 0.94, 11.27], [4.18, -1.63, 11.53], [6.02, 0.1, 12.93], [3.33, 2.51, 12.93], [1.33, 1.06, 12.93], [4.18, -1.63, 14.33], [4.23, 0.94, 14.59], [2.1, -0.46, 14.93], [2.11, 2.07, 15.43], [5.03, -3.32, 15.93], [5.06, -0.74, 16.39], [2.85, -2.18, 16.82], [2.86, 0.39, 17.31], [2.88, 2.95, 17.8], [5.74, -2.44, 18.22], [5.74, 0.13, 18.72], [3.59, -1.27, 19.18], [3.58, 1.27, 19.64], [1.44, -0.13, 20.11], [1.44, 2.44, 20.6], [4.3, -2.95, 21.03], [4.31, -0.4, 21.53], [4.32, 2.17, 22.01], [2.13, 0.74, 22.44], [2.14, 3.31, 22.91], [5.06, -2.06, 23.42], [7.22, 1.9, 2.44], [4.3, 7.28, 2.95], [4.28, 4.71, 3.42], [6.47, 6.14, 3.86], [6.46, 3.57, 4.33], [6.46, 1.02, 4.83], [3.6, 6.41, 5.25], [3.59, 3.84, 5.75], [5.74, 5.24, 6.22], [5.75, 2.7, 6.68], [7.9, 4.1, 7.15], [7.89, 1.52, 7.65], [5.03, 6.91, 8.08], [5.03, 4.37, 8.57], [5.02, 1.8, 9.02], [7.2, 3.22, 9.49], [7.18, 0.64, 9.97], [4.28, 6.0, 10.49], [4.3, 3.48, 10.92], [6.47, 4.84, 11.35], [6.45, 2.3, 11.69], [8.27, 3.82, 12.94], [5.49, 6.51, 12.93], [3.68, 4.89, 12.93], [6.44, 2.3, 14.18], [6.47, 4.84, 14.51], [4.3, 3.48, 14.94], [4.28, 6.0, 15.37], [7.18, 0.64, 15.89], [7.2, 3.22, 16.37], [5.02, 1.8, 16.84], [5.03, 4.36, 17.3], [5.03, 6.91, 17.78], [7.89, 1.52, 18.21], [7.9, 4.09, 18.71], [5.75, 2.7, 19.18], [5.74, 5.24, 19.64], [3.59, 3.84, 20.11], [3.6, 6.41, 20.61], [6.46, 1.02, 21.04], [6.46, 3.57, 21.53], [6.47, 6.14, 22.01], [4.28, 4.71, 22.44], [4.3, 7.28, 22.91], [7.22, 1.9, 23.42], [9.37, 5.87, 2.44], [6.45, 11.25, 2.95], [6.44, 8.68, 3.42], [8.62, 10.11, 3.86], [8.62, 7.54, 4.34], [8.61, 4.98, 4.83], [5.75, 10.37, 5.26], [5.75, 7.8, 5.76], [7.9, 9.2, 6.22], [7.9, 6.66, 6.69], [10.05, 8.06, 7.15], [10.04, 5.49, 7.65], [7.18, 10.88, 8.08], [7.18, 8.33, 8.59], [7.18, 5.76, 9.06], [9.36, 7.19, 9.49], [9.34, 4.62, 9.95], [6.42, 9.98, 10.48], [6.44, 7.44, 10.93], [8.62, 8.81, 11.36], [8.65, 6.24, 11.7], [10.48, 7.74, 12.93], [7.61, 10.46, 12.93], [5.6, 9.0, 12.93], [8.64, 6.23, 14.16], [8.62, 8.81, 14.5], [6.44, 7.44, 14.93], [6.42, 9.98, 15.38], [9.34, 4.62, 15.91], [9.36, 7.19, 16.37], [7.17, 5.75, 16.81], [7.17, 8.33, 17.27], [7.18, 10.88, 17.78], [10.04, 5.49, 18.22], [10.05, 8.06, 18.71], [7.9, 6.66, 19.17], [7.89, 9.2, 19.64], [5.75, 7.8, 20.1], [5.75, 10.37, 20.6], [8.61, 4.98, 21.03], [8.62, 7.54, 21.53], [8.62, 10.11, 22.01], [6.44, 8.68, 22.44], [6.45, 11.25, 22.91], [9.37, 5.87, 23.42], [5.22, -1.51, 12.93]], "top_of_the_easiest_route_A": [[1.05, 0.14, 0.0], [3.85, -2.56, 0.0], [5.83, -1.08, 0.0], [2.86, 1.69, 1.21], [2.89, -0.89, 1.57], [5.04, 0.48, 1.99], [5.04, 0.48, 23.87], [2.89, -0.89, 24.29], [2.86, 1.69, 24.65], [3.21, 4.11, 0.0], [6.0, 1.41, 0.0], [7.98, 2.88, 0.0], [5.01, 5.66, 1.21], [5.04, 3.08, 1.57], [7.2, 4.45, 1.99], [7.2, 4.45, 23.87], [5.04, 3.08, 24.29], [5.01, 5.66, 24.65], [5.36, 8.08, 0.0], [8.16, 5.38, 0.0], [10.14, 6.85, 0.0], [7.16, 9.62, 1.21], [7.2, 7.05, 1.57], [9.35, 8.41, 1.99], [9.35, 8.41, 23.87], [7.2, 7.05, 24.29], [7.16, 9.62, 24.65], [5.07, -2.06, 2.43], [2.14, 3.32, 2.94], [2.13, 0.74, 3.42], [4.32, 2.17, 3.85], [4.31, -0.4, 4.32], [4.31, -2.95, 4.82], [1.44, 2.44, 5.25], [1.44, -0.13, 5.75], [3.59, 1.27, 6.21], [3.59, -1.26, 6.67], [5.76, 0.14, 7.12], [5.76, -2.44, 7.6], [2.89, 2.94, 8.05], [2.88, 0.4, 8.56], [2.85, -2.17, 9.01], [5.09, -0.72, 9.38], [5.06, -3.3, 9.84], [2.12, 2.09, 10.47], [2.12, -0.47, 10.93], [4.29, 0.86, 11.33], [4.3, -1.66, 11.44], [6.1, -0.2, 12.9], [3.4, 2.54, 12.88], [1.36, 1.12, 12.97], [4.31, -1.62, 14.29], [4.27, 0.87, 14.52], [2.11, -0.49, 14.94], [2.14, 2.02, 15.47], [5.02, -3.35, 15.91], [5.05, -0.74, 16.44], [2.83, -2.19, 16.84], [2.87, 0.38, 17.31], [2.87, 2.94, 17.81], [5.74, -2.45, 18.26], [5.73, 0.13, 18.73], [3.58, -1.28, 19.2], [3.58, 1.26, 19.66], [1.43, -0.14, 20.11], [1.44, 2.43, 20.62], [4.3, -2.96, 21.05], [4.3, -0.4, 21.53], [4.31, 2.17, 22.02], [2.12, 0.74, 22.45], [2.14, 3.31, 22.91], [5.06, -2.06, 23.43], [7.22, 1.91, 2.43], [4.3, 7.28, 2.94], [4.29, 4.71, 3.41], [6.47, 6.14, 3.85], [6.47, 3.57, 4.33], [6.47, 1.02, 4.81], [3.6, 6.41, 5.24], [3.6, 3.84, 5.74], [5.75, 5.24, 6.21], [5.76, 2.71, 6.68], [7.9, 4.1, 7.15], [7.9, 1.53, 7.64], [5.04, 6.92, 8.07], [5.04, 4.37, 8.56], [5.02, 1.8, 9.04], [7.21, 3.23, 9.49], [7.19, 0.66, 9.96], [4.27, 6.04, 10.46], [4.29, 3.51, 10.9], [6.44, 4.87, 11.34], [6.47, 2.28, 11.71], [8.27, 3.84, 12.91], [5.5, 6.52, 12.93], [3.55, 5.04, 12.93], [6.47, 2.26, 14.14], [6.44, 4.85, 14.52], [4.31, 3.47, 14.94], [4.27, 6.02, 15.4], [7.17, 0.64, 15.91], [7.19, 3.22, 16.37], [5.01, 1.79, 16.82], [5.0, 4.36, 17.29], [5.02, 6.91, 17.79], [7.87, 1.52, 18.22], [7.88, 4.09, 18.72], [5.74, 2.69, 19.19], [5.73, 5.23, 19.65], [3.59, 3.83, 20.12], [3.59, 6.4, 20.62], [6.45, 1.01, 21.05], [6.46, 3.57, 21.53], [6.46, 6.14, 22.01], [4.28, 4.71, 22.45], [4.29, 7.28, 22.92], [7.22, 1.9, 23.43], [9.37, 5.87, 2.44], [6.46, 11.25, 2.95], [6.44, 8.68, 3.41], [8.62, 10.11, 3.85], [8.62, 7.54, 4.33], [8.61, 4.99, 4.83], [5.76, 10.38, 5.26], [5.75, 7.81, 5.75], [7.9, 9.21, 6.22], [7.91, 6.67, 6.68], [10.05, 8.07, 7.14], [10.05, 5.5, 7.65], [7.18, 10.89, 8.08], [7.18, 8.34, 8.56], [7.18, 5.77, 9.06], [9.37, 7.2, 9.5], [9.35, 4.63, 9.97], [6.44, 9.99, 10.48], [6.45, 7.47, 10.92], [8.56, 8.85, 11.31], [8.64, 6.3, 11.72], [10.64, 7.62, 13.64], [7.6, 10.49, 12.94], [5.61, 9.01, 12.94], [8.58, 6.24, 14.14], [8.54, 8.8, 14.59], [6.42, 7.46, 14.95], [6.39, 9.99, 15.4], [9.34, 4.62, 15.92], [9.31, 7.16, 16.42], [7.15, 5.75, 16.82], [7.15, 8.32, 17.32], [7.16, 10.88, 17.79], [10.03, 5.48, 18.23], [10.05, 8.06, 18.72], [7.89, 6.66, 19.19], [7.88, 9.2, 19.65], [5.74, 7.8, 20.11], [5.74, 10.37, 20.61], [8.6, 4.98, 21.04], [8.61, 7.53, 21.53], [8.62, 10.1, 22.01], [6.43, 8.67, 22.45], [6.45, 11.25, 22.91], [9.37, 5.87, 23.43], [4.04, -2.64, 12.85]]}, "run_times": ["search for forms and paths on the learned potential PET-MAD (163 atoms): 1,671 s on 16 vCPUs (AMD EPYC).", "r²SCAN relaxations of forms, paths and saddles in the DFT code, 29 runs (82 to 163 atoms): 167 to 6,710 s each on 8 vCPUs (AMD EPYC, Intel Xeon).", "search for forms and paths on the learned potential PET-MAD, 16 runs (82 to 163 atoms): 3 to 702 s each on 8 vCPUs (AMD EPYC, Intel Xeon).", "r²SCAN single point, with a search for lower electronic states, in the DFT code, 10 runs (163 to 433 atoms): 33 to 108 s each on one H100.", "PBEsol stresses of the perfect crystal, for its lattice, in the DFT code (3 atoms): 22 s on 16 vCPUs (AMD EPYC).", "PBEsol single point, with a search for lower electronic states, in the DFT code, 5 runs (163 to 433 atoms): 20 to 39 s each on one H100.", "RPBE stresses of the perfect crystal, for its lattice, in the DFT code (3 atoms): 25 s on 16 vCPUs (AMD EPYC).", "RPBE single point, with a search for lower electronic states, in the DFT code, 5 runs (163 to 433 atoms): 20 to 43 s each on one H100.", "r²SCAN single point, with a search for lower electronic states, in the DFT code (162 atoms): 724 s on 16 vCPUs (Intel Xeon 6975P-C).", "PBEsol single point, with a search for lower electronic states, in the DFT code (162 atoms): 289 s on 16 vCPUs (Intel Xeon).", "RPBE single point, with a search for lower electronic states, in the DFT code (162 atoms): 368 s on 16 vCPUs (Intel Xeon).", "r²SCAN single point, with a search for lower electronic states, in the DFT code, 8 runs (81 to 82 atoms): 313 to 1,360 s each on 8 vCPUs (AMD EPYC, Intel Xeon).", "PBEsol single point, with a search for lower electronic states, in the DFT code, 4 runs (81 to 82 atoms): 125 to 681 s each on 8 vCPUs (AMD EPYC, Intel Xeon).", "RPBE single point, with a search for lower electronic states, in the DFT code, 4 runs (81 to 82 atoms): 126 to 342 s each on 8 vCPUs (AMD EPYC, Intel Xeon).", "r²SCAN relaxation (82 atoms): 91 s on 8 vCPUs (AMD EPYC).", "r²SCAN relaxation (433 atoms): 19 s on one H100."]}